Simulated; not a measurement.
{"property": "how strain changes a point defect's energies", "host": "monoclinic HfO2", "formula": "HfO2", "defect": "Ni on a site of Hf", "symbol": "Ni_Hf", "method": "Plane-wave PAW DFT, in a supercell of 144 sites with one k-point away from Γ, Gaussian smearing of 0.01 eV and no symmetry, at 0 K and without vibrations, dispersion or spin–orbit coupling. Each charge starts from its own lowest site, structure and spin, which a search of many sites, rebonded shapes and random moves had found in r²SCAN and HSE06, without strain. HSE06 relaxed the atoms to 0.005 eV/Å without strain, and to 0.01 at each strain of the series. DD-r²SCAN and r²SCAN each moved the atoms again, without strain. Each method has its own lattice and elastic constants, and its cutoff's middle is 510 eV in HSE06, 570 eV in DD-r²SCAN and 570 eV in r²SCAN. DD-r²SCAN is a dielectric-dependent global hybrid on r²SCAN, whose 22.0% of exact exchange is the inverse of r²SCAN's optical permittivity. Each relaxed cell was searched for lower electronic states, with an open shell's net spin held. A strained one starts from the unstrained structure and magnetic order, so another form may come lower under strain. Dipoles come from the stress less the perfect supercell's, averaged over the defect's own symmetry. Charged formation energies have Kumagai and Oba's correction, with r²SCAN's static permittivity and its slope in the strain. Their dipoles take the band edge's own slope, in place of the program's estimated offset.", "known_error": "Against measurements, and as a share of their mean size, HSE06 missed the volumes of 12 dopants in Si, Ge, GaAs and diamond by 20% on average, the pressure shifts of 16 levels in Si, Ge, GaAs and InP by 19%, and the traceless dipoles of 6 defects in Si and diamond by 26%, with every clear sign right. Most of those levels' shifts are largely the band's own. No other host was checked, and so no oxide or nitride.", "definitions": "Strain and stress are positive in tension. The conventional cell's a lies along x and its b in the plane of x and y, and tensors are listed as xx, yy, zz, yz, xz and xy. The elastic dipole is minus the formation energy's slope in the strain, with the atoms' chemical potentials fixed. The relaxation volume is that energy's slope in the pressure, where 1 Å³ is 6.24 meV/GPa. It's the crystal's change of volume at a fixed number of sites. An atom's listed neighbours are only its nearest, and may leave out bonds that are over about a tenth longer. A charged defect's values depend on where its electrons go, and have the Fermi level tied to the valence band's top unless they name the conduction band. Where a strain splits either edge, dipoles and slopes take its mean, while the series takes the highest valence state and the lowest conduction one. Under biaxial strain the crystal is a film on the named plane with a free face, and under uniaxial stress a bar along the named direction with free sides, both by linear elasticity. The values hold only for the printed form and its copies under the host's symmetry. Any form on an unlike site or along an unlike bond wasn't strained, though it can lie close in energy and have slopes of the other sign.", "notes": ["At the charge 0: Another spin lay close in the search, so the spin is uncertain.", "At the charge -1: Another spin lay close in the search, so the spin is uncertain.", "By the search it can also take the charge -3, +1 and +2, at which it wasn't strained.", "All the methods share a supercell and k-point that needn't have the host's symmetry. Where an unpaired electron has nearly equal orbitals to choose from, that can pick one or turn the dipole."], "host_crystal": {"space_group": "P2_1/c", "a_b_c_Å": {"HSE06": [5.127, 5.174, 5.302], "DD-r²SCAN": [5.102, 5.164, 5.274], "r²SCAN": [5.113, 5.182, 5.295]}, "β_in_HSE06_degrees": 99.6, "volume_per_atom_Å3": {"HSE06": 11.56, "DD-r²SCAN": 11.42, "r²SCAN": 11.53}, "bulk_modulus_GPa": {"HSE06": 209, "DD-r²SCAN": 202, "r²SCAN": 195}, "elastic_constants_in_HSE06_GPa": {"C11": 358, "C12": 180, "C13": 107, "C15": 45, "C22": 421, "C23": 174, "C25": -9, "C33": 305, "C35": 2, "C44": 97, "C46": -11, "C55": 101, "C66": 141}, "band_gap_eV": {"HSE06": 5.72, "DD-r²SCAN": 6.59, "r²SCAN": 4.59}, "gap_under_pressure_meV_per_GPa": {"HSE06": 0.4, "DD-r²SCAN": 7.8, "r²SCAN": 5.4}, "dipole_to_add_per_unit_charge_for_the_conduction_band_in_HSE06_eV": [0.9, 1.7, -2.1, 0.0, -2.7, 0.0]}, "states": [{"charge": 0, "net_spin_μB": 2, "structure_in_HSE06": {"point_group_within_0.04_Å": "1", "in_words": "One Ni has 2 O at 1.85 to 1.86 Å and 4 O at 2.02 to 2.18 Å, and lies 0.37 Å from a site of Hf, which in the perfect crystal has 7 neighbours at a mean 2.15 Å. The largest moments, in μB, are 1.01 on Ni and 0.89 on O.", "nearest_atoms_Å": ["Ni 0.00 0.00 0.00", "O 1.63 -0.90 0.01", "O 0.69 0.82 1.51", "O -1.53 1.19 0.57", "O -1.17 -1.42 0.96", "O -0.71 -1.15 -1.61", "O 1.10 1.57 -1.03"]}, "Bader_charges_and_volumes_in_HSE06": "Ni +1.53 e and 8.1 Å³; the perfect host's Hf +2.77 e and 9.8 Å³; the perfect host's O -1.39 e and 12.5 Å³", "elastic_dipole_eV": {"HSE06": [-2.3, -7.6, -0.2, -5.1, 0.8, -1.3], "DD-r²SCAN": [-1.8, -8.0, 0.8, -5.2, 0.5, -1.4], "r²SCAN": [-2.1, -8.5, 0.3, -4.1, 1.0, -2.4]}, "relaxation_volume_Å3": {"HSE06": -1.6, "DD-r²SCAN": -0.7, "r²SCAN": -1.2}, "slopes_of_the_formation_energy": {"meV_per_%_of_biaxial_strain": {"(0 0 1)": {"HSE06": 100, "DD-r²SCAN": 107, "r²SCAN": 111}}, "meV_per_%_of_strain_under_uniaxial_stress": {"[1 0 0]": {"HSE06": -2, "DD-r²SCAN": -11, "r²SCAN": -7}}}}, {"charge": -1, "net_spin_μB": 1, "structure_in_HSE06": {"point_group_within_0.04_Å": "1", "in_words": "One Ni has 2 O at 1.85 to 1.86 Å and 4 O at 2.02 to 2.19 Å, and lies 0.33 Å from a site of Hf, which in the perfect crystal has 7 neighbours at a mean 2.15 Å. The largest moments, in μB, are 1.00 on Ni.", "nearest_atoms_Å": ["Ni 0.00 0.00 0.00", "O 1.58 0.97 0.03", "O 0.65 -0.73 1.57", "O -1.57 -1.12 0.61", "O 1.02 -1.58 -1.01", "O -1.22 1.50 0.96", "O -0.76 1.25 -1.64"]}, "Bader_charges_and_volumes_in_HSE06": "Ni +1.54 e and 8.2 Å³", "elastic_dipole_eV": {"HSE06": [-1.0, -7.9, -2.8, 2.8, 0.5, 1.8], "DD-r²SCAN": [-0.1, -8.5, -1.2, 2.9, 0.1, 2.1], "r²SCAN": [-0.3, -8.0, -1.3, 2.4, 0.5, 1.8]}, "relaxation_volume_Å3": {"HSE06": -2.2, "DD-r²SCAN": -0.9, "r²SCAN": -1.2}, "relaxation_volume_with_the_Fermi_level_at_the_conduction_band_Å3": {"HSE06": -2.2, "DD-r²SCAN": -2.2, "r²SCAN": -2.1}, "slopes_of_the_formation_energy": {"meV_per_%_of_biaxial_strain": {"(0 0 1)": {"HSE06": 65, "DD-r²SCAN": 75, "r²SCAN": 72}}, "meV_per_%_of_strain_under_uniaxial_stress": {"[1 0 0]": {"HSE06": -21, "DD-r²SCAN": -34, "r²SCAN": -27}}}}, {"charge": -2, "net_spin_μB": 2, "structure_in_HSE06": {"point_group_within_0.04_Å": "1", "in_words": "One Ni has 6 O at 1.97 to 2.30 Å, and lies 0.23 Å from a site of Hf, which in the perfect crystal has 7 neighbours at a mean 2.15 Å. The largest moments, in μB, are 1.74 on Ni.", "nearest_atoms_Å": ["Ni 0.00 0.00 0.00", "O 1.67 -1.03 0.14", "O 0.65 0.77 1.78", "O 1.02 1.58 -0.91", "O -1.23 -1.49 1.04", "O -0.79 -1.37 -1.64", "O -1.75 1.23 0.84"]}, "Bader_charges_and_volumes_in_HSE06": "Ni +1.38 e and 9.3 Å³", "elastic_dipole_eV": {"HSE06": [7.5, -3.2, -0.6, 0.2, 0.6, -1.8], "DD-r²SCAN": [8.5, -3.9, 1.7, 0.1, 0.2, -1.9], "r²SCAN": [7.7, -4.1, 1.0, 0.2, 0.4, -1.9]}, "relaxation_volume_Å3": {"HSE06": 1.7, "DD-r²SCAN": 3.4, "r²SCAN": 2.8}, "relaxation_volume_with_the_Fermi_level_at_the_conduction_band_Å3": {"HSE06": 1.6, "DD-r²SCAN": 0.9, "r²SCAN": 1.0}, "slopes_of_the_formation_energy": {"meV_per_%_of_biaxial_strain": {"(0 0 1)": {"HSE06": -47, "DD-r²SCAN": -29, "r²SCAN": -25}}, "meV_per_%_of_strain_under_uniaxial_stress": {"[1 0 0]": {"HSE06": -86, "DD-r²SCAN": -99, "r²SCAN": -90}}}}], "levels": [{"transition": "(0/-1)", "above_the_valence_band_eV": {"HSE06": 1.0, "DD-r²SCAN": 1.51, "r²SCAN": 0.31}, "growth_of_its_distance_from_the_valence_band_meV_per_GPa": {"HSE06": -3, "DD-r²SCAN": -1, "r²SCAN": 0}, "growth_of_its_distance_from_the_conduction_band_meV_per_GPa": {"HSE06": 4, "DD-r²SCAN": 9, "r²SCAN": 5}}, {"transition": "(-1/-2)", "above_the_valence_band_eV": {"HSE06": 1.43, "DD-r²SCAN": 1.67, "r²SCAN": 1.2}, "growth_of_its_distance_from_the_valence_band_meV_per_GPa": {"HSE06": 24, "DD-r²SCAN": 27, "r²SCAN": 25}, "growth_of_its_distance_from_the_conduction_band_meV_per_GPa": {"HSE06": -24, "DD-r²SCAN": -19, "r²SCAN": -19}}], "agreement_of_the_methods": "Each of the defect's volumes and slopes has 3 methods. Of the 14 that aren't close to zero, they agree on every sign, and their range is a median 41% of the largest size. They agree on the order of the charges' volumes.", "series_in_HSE06": {"hydrostatic_pressure": {"volume_change_%": [-1.5, 0.0, 1.5], "pressure_GPa": [3.05, 0.0, -3.16], "band_gap_eV": [5.732, 5.718, 5.723], "charge_0": {"change_in_formation_energy_meV": [-26, 0, 32], "mean_distance_from_Ni_to_its_4_nearest_O_Å": [1.946, 1.953, 1.96]}, "charge_-1": {"change_in_formation_energy_meV": [-33, 0, 49], "mean_distance_from_Ni_to_its_3_nearest_O_Å": [1.901, 1.91, 1.917]}, "charge_-2": {"change_in_formation_energy_meV": [51, 0, -21], "mean_distance_from_Ni_to_its_4_nearest_O_Å": [2.063, 2.074, 2.087]}, "(0/-1)_above_the_valence_band_eV": [0.994, 1.0, 1.017], "(-1/-2)_above_the_valence_band_eV": [1.516, 1.433, 1.363]}, "biaxial_strain_on_(0 0 1)": {"strain_%": [-2.0, -1.0, 0.0, 1.0, 2.0], "stress_GPa": [-8.91, -4.41, 0.0, 4.24, 8.28], "volume_change_per_unit_strain": 1.08, "band_gap_eV": [5.882, 5.782, 5.718, 5.67, 5.63], "rise_of_the_valence_top_beyond_its_mean_slope_meV": [-37, -8, 0, -7, -28], "charge_0": {"change_in_formation_energy_meV": [-257, -115, 0, 85, 141], "mean_distance_from_Ni_to_its_4_nearest_O_Å": [1.924, 1.939, 1.953, 1.966, 1.978]}, "charge_-1": {"change_in_formation_energy_meV": [-186, -76, 0, 57, 94], "mean_distance_from_Ni_to_its_3_nearest_O_Å": [1.9, 1.891, 1.91, 1.925, 1.939]}, "charge_-2": {"change_in_formation_energy_meV": [122, 52, 0, -45, -86], "mean_distance_from_Ni_to_its_4_nearest_O_Å": [2.046, 2.059, 2.074, 2.09, 2.107]}, "(0/-1)_above_the_valence_band_eV": [1.072, 1.039, 1.0, 0.972, 0.954], "(-1/-2)_above_the_valence_band_eV": [1.74, 1.56, 1.433, 1.331, 1.252]}, "uniaxial_stress_along_[1 0 0]": {"strain_%": [-1.0, 0.0, 1.0], "stress_GPa": [-2.48, 0.0, 2.59], "volume_change_per_unit_strain": 0.49, "band_gap_eV": [5.737, 5.718, 5.7], "charge_0": {"change_in_formation_energy_meV": [2, 0, -2], "mean_distance_from_Ni_to_its_4_nearest_O_Å": [1.947, 1.953, 1.96]}, "charge_-1": {"change_in_formation_energy_meV": [17, 0, -21], "mean_distance_from_Ni_to_its_3_nearest_O_Å": [1.892, 1.91, 1.923]}, "charge_-2": {"change_in_formation_energy_meV": [86, 0, -86], "mean_distance_from_Ni_to_its_4_nearest_O_Å": [2.071, 2.074, 2.077]}, "(0/-1)_above_the_valence_band_eV": [1.015, 1.0, 0.982], "(-1/-2)_above_the_valence_band_eV": [1.502, 1.433, 1.368]}}, "run_times": ["HSE06 relaxation and search for lower states of the perfect supercell, in the DFT code (144 atoms): 42 s on one H200.", "HSE06 relaxation and search for lower states, in the DFT code, 4 runs (144 atoms): 43 to 55 s each on one H200.", "HSE06 relaxations and searches for lower states under strain of the perfect supercell, in the DFT code, 2 runs (144 atoms): 76 to 92 s each on one H200.", "HSE06 relaxations and searches for lower states under strain of the perfect supercell, in the DFT code (144 atoms): 138 s on one H100.", "HSE06 relaxations and searches for lower states under strain, in the DFT code, 3 runs (144 atoms): 243 to 332 s each on one H200.", "DD-r²SCAN relaxation and search for lower states of the perfect supercell, in the DFT code (144 atoms): 56 s on one H200.", "DD-r²SCAN relaxation and search for lower states, in the DFT code, 3 runs (144 atoms): 54 to 96 s each on one H200.", "r²SCAN relaxation and search for lower states of the perfect supercell, in the DFT code (144 atoms): 178 s on 16 vCPUs (AMD EPYC).", "r²SCAN relaxation and search for lower states, in the DFT code, 3 runs (144 atoms): 173 to 325 s each on 16 vCPUs (AMD EPYC, Intel Xeon)."]}